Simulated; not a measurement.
{"material": "Fd-3m LaRu₂(110) on R-3c Ga₂O₃(01-12)", "family": "metals on semiconductors and insulators", "design": {"substrate": "Ga2O3 R-3c", "film": "LaRu2", "fit": 1}, "method": "One abrupt interface between two stoichiometric slabs in vacuum, at 0 K, with the film strained to the substrate. Indices are on the axes of each space group's standard setting. Each crystal was relaxed beforehand in r²SCAN+rVV10 in VASP. The learned potential PET-MAD ranked its faces and endings, and with D3 chose the arrangement, and but for magnetic metals and some other magnets set the film's thinning and inner displacements and each slab's far face, which DFT holds as they are. r²SCAN+rVV10 in our DFT code (PAW, 480 eV, dipole correction) relaxed up to 6 Å on each side of the interface, and the same atoms of each slab alone, for up to three pairs of endings. The values are those of the pair with the highest work of separation less the cost of its two cuts, which is the potential's less what the bare slabs gain in DFT. Band edges are those of the unstrained bulk crystals in HSE06, plus any spin–orbit shift from r²SCAN in VASP, lined up by the atoms' potentials in each slab's middle, and followed to the interface along any field there.", "check_against_measurements": {"summary": "The barriers were compared with published measurements on 249 pairs, whatever face was measured and with a pair's two barriers related by its measured gap, and were 0.45 eV off for electrons and 0.53 for holes (root mean square), with the largest misses on wide gaps. Their differences between two substrates under one metal beat predicting none, though for electrons only narrowly without the gaps of over 5 eV, but those between two metals on one substrate didn't: they were 0.44 eV off against 0.38, though 70% of those measured at 0.2 eV or more had the right sign. The works were compared with those of 62 pairs, mostly from liquid drops on ceramics or glass and then raised by 28% (the median by which the solid metals' calculated surface energies exceed their liquids' measured surface tensions), and were 0.76 J/m² too high on average, most of all on nitrides, SiC and diamond, and their differences were worse than predicting none (1.04 against 0.54 J/m²). The dipole is unchecked. Where two metals' barriers were calculated to differ by 0.65 eV or more, the measured difference was typically a third of that, so a ranking of metals is the calculation's, and may not hold in real contacts. The 25 electron barriers that were calculated at 0.6 eV or less, with 1.5 eV or more for holes, were 0.5 eV too low on average. About a fifth of the library was added after this comparison: most of its magnets, ordered alloys and semimetals, every crystal of over 24 atoms, and those with Pr, Nd or a noble gas. Eleven electron barriers with those metals, seven of them Cr's, were then 0.77 eV off, or 0.43 without Cr on BN, which was 2.2 eV too low. Three more were stopped unfinished.", "properties": {"electron barrier": {"bar": "missed, with an error in a change of substrate of 0.63 eV, against a bar of 0.40 and 1.31 for predicting no change", "least_change_taken_as_resolved": "0.65 eV"}, "hole barrier": {"bar": "missed, with an error in a change of substrate of 0.80 eV, against a bar of 0.40 and 1.71 for predicting no change", "least_change_taken_as_resolved": "0.8 eV"}}, "failed": {"a barrier's change between two metals on one substrate": "an error of 0.44 eV, against a bar of 0.40 and 0.38 for predicting no change", "work of separation": "an error in a change of 1.04 J/m², against a bar of 0.45 and 0.54 for predicting no change"}}, "known_limit": "Against measurements of liquid metals on crystals with a gap, this method's works of separation did worse than predicting no change. They are those of ideal, clean faces, and can be many times the measured ones, above all on diamond, SiC and nitrides. Our DFT code often warns that a k-mesh, which is shifted off Γ, lacks the crystal's symmetry. For 107 bulk crystals with that warning, the HSE06 gaps were within 0.1 eV of VASP's. Its effect on the slabs is untested.", "warnings": ["Nothing tests how far the two crystals would react in time, or whether this interface could be grown. Other faces, endings or oxygen contents can give very different values."], "caution": "Some of these results are doubtful; see the notes after them.", "substrate": {"formula": "Ga2O3", "space_group": "R-3c", "lattice_lengths_A": [4.985, 4.985, 13.421], "face": "(01-12)", "cells_in_the_ending": 1, "outer_planes_before_relaxing": "O₂, Ga₂ at 0.3 Å, O₂ at 1.1 Å, Ga₂ at 1.9 Å", "on_the_relaxed_bare_face": "each element's outermost atom lies at a depth of 0.0 Å for O and 0.4 Å for Ga", "hse06_gap_eV": 4.63, "r2scan_rvv10_gap_without_spin_orbit_coupling_eV": 3.53, "spin_orbit_coupling_included": true, "bare_ionisation_energy_eV": 8.14, "bare_electron_affinity_eV": 3.51}, "film": {"formula": "LaRu2", "space_group": "Fd-3m", "lattice_lengths_A": [7.657, 7.657, 7.657], "face": "(110)", "cells_in_the_ending": 1, "outer_planes_before_relaxing": "Ru₂, La₂Ru₂ at 1.4 Å, Ru₂ at 2.7 Å", "on_the_relaxed_bare_face": "each element's outermost atom lies at a depth of 0.0 Å for Ru and 0.5 Å for La", "note": "The lattice lengths are the unstrained crystal's, and the bare levels the strained film's.", "bare_work_function_eV": 3.76}, "fit": "2 cells of LaRu₂(110) on 3 of Ga₂O₃(01-12), with [1-10] along [01-1-1], in 79.6 Å² and 210 atoms; the film is strained by −1.8% and −2.3% in the plane and +3.5% along its normal", "values": {"electron_barrier_eV": 0.76, "hole_barrier_eV": 3.88, "work_of_separation_J_per_m2": 2.26, "shortest_distance_across_A": 2.03, "interface_dipole_eV": -0.51}, "standard_errors": {}, "definitions": {"electron_barrier_eV": "The substrate's conduction edge less the Fermi level.", "hole_barrier_eV": "The Fermi level less the substrate's valence edge.", "work_of_separation_J_per_m2": "The energy to part the interface into two relaxed slabs, with the film still strained.", "shortest_distance_across_A": "The shortest distance between an atom of the substrate and one of the film.", "interface_dipole_eV": "How far joining raises the film's levels against the substrate's, from where a common vacuum level puts them."}, "search": ["the learned potential PET-MAD, with D3's dispersion, relaxed 40 placings of 3 pairs of endings, and has a work of separation of 2.21 J/m² for this one", "Ga₂O₃ ends, before relaxing and in one cell of its face, in O₂, Ga₂ at 0.3 Å, O₂ at 1.1 Å, Ga₂ at 1.9 Å", "LaRu₂ ends, before relaxing and in one cell of its face, in Ru₂, La₂Ru₂ at 1.4 Å, Ru₂ at 2.7 Å"], "other_endings": ["in the same DFT with LaRu₂ ending in Ru, La₂Ru₂ at 1.4 Å, Ru₂ at 2.7 Å (the cut goes through a plane of Ru₂, and leaves it partly filled, with Ru), which ranks 0.14 J/m² behind: electron barrier 0.93 eV, hole barrier 3.71 eV, dipole −1.06 eV and work of separation 2.07 J/m², with a bare work function of 3.37 eV for LaRu₂ and Ru–O nearest across (its joined cell's furthest atom, of Ga, moved 1.16 Å; less sure, for the start of a reaction or of mixing)", "in the same DFT with LaRu₂ ending in La₂Ru₂, Ru₂ at 1.4 Å, La₂Ru₂ at 2.7 Å, which ranks 0.16 J/m² behind: electron barrier 0.88 eV, hole barrier 3.75 eV, dipole −1.56 eV and work of separation 2.08 J/m², with a bare work function of 2.83 eV for LaRu₂ and Ru–O nearest across (its joined cell's furthest atom, of Ga, moved 1.67 Å; less sure, for a rearranged joined cell and the start of a reaction or of mixing)"], "bonding": "shortest distance across 2.03 Å (Ru–O, the film's atom first); contacts within 1.17 times their covalent radii and 0.7 Å of both atoms' shortest: Ru–O 7.5 per nm² at 2.03–2.45 Å, La–O 6.3 per nm² at 2.37–2.74 Å, Ru–Ga 8.8 per nm² at 2.52–2.67 Å, La–Ga 2.5 per nm² at 3.10–3.22 Å", "structure": {"cell_A": [[0.0, 5.32, 0.0], [-14.956, 0.0, 0.0], [0.0, 0.0, 44.8]], "symbols": "O O Ga Ga O O Ga Ga O O O O Ga Ga O O Ga Ga O O O O Ga Ga O O Ga Ga O O O O Ga Ga O O Ga Ga O O O O Ga Ga O O Ga Ga O O O O Ga Ga O O Ga Ga O O O O Ga Ga O O Ga Ga O O O O Ga Ga O O Ga Ga O O O O Ga Ga O O Ga Ga O O O O Ga Ga O O Ga Ga O O O O Ga Ga O O Ga Ga O O O O Ga Ga O O Ga Ga O O O O Ga Ga O O Ga Ga O O O O Ga Ga O O Ga Ga O O O O Ga Ga O O Ga Ga O O La La Ru Ru Ru Ru La La Ru Ru Ru Ru La La Ru Ru Ru Ru La La Ru Ru Ru Ru La La Ru Ru Ru Ru La La Ru Ru Ru Ru La La Ru Ru Ru Ru La La Ru Ru Ru Ru La La Ru Ru Ru Ru La La Ru Ru Ru Ru", "substrate_atoms": 150, "positions_from_the_learned_potential_A": [[-9.24, 3.52, 7.01], [-8.21, 0.87, 7.01], [-7.65, 2.64, 7.44], [-4.81, 5.3, 7.44], [-5.94, 1.43, 8.0], [-6.52, 4.09, 8.0], [-5.03, 2.93, 8.81], [-7.43, 0.27, 8.81], [-8.26, 2.19, 9.24], [-9.19, 4.85, 9.24], [-6.71, 0.43, 10.6], [-5.75, 3.09, 10.6], [-4.98, 4.99, 10.97], [-7.48, 2.33, 10.97], [-8.46, 3.79, 11.73], [-8.99, 1.13, 11.73], [-7.48, 5.26, 12.49], [-4.99, 2.6, 12.49], [-5.74, 4.5, 12.83], [-6.72, 1.84, 12.83], [-9.21, 2.76, 14.25], [-8.23, 0.1, 14.25], [-7.48, 2.0, 14.59], [-4.99, 4.66, 14.59], [-5.97, 0.81, 15.36], [-6.5, 3.47, 15.36], [-4.99, 2.28, 16.12], [-7.48, 4.94, 16.12], [-8.23, 1.52, 16.46], [-9.21, 4.18, 16.46], [-6.72, 5.1, 17.89], [-5.74, 2.44, 17.89], [-4.99, 4.33, 18.22], [-7.48, 1.67, 18.22], [-8.44, 3.13, 19.04], [-8.98, 0.47, 19.04], [-7.46, 4.62, 19.79], [-5.0, 1.96, 19.8], [-5.73, 3.83, 20.17], [-6.73, 1.17, 20.16], [-9.26, 2.13, 21.58], [-8.22, 4.74, 21.65], [-7.55, 1.36, 21.89], [-4.91, 4.02, 21.9], [-5.96, 0.15, 22.68], [-6.51, 2.81, 22.68], [-5.16, 1.77, 23.56], [-7.34, 4.43, 23.53], [-8.34, 0.9, 23.83], [-9.55, 3.31, 24.18], [-4.25, 3.52, 7.01], [-3.22, 0.87, 7.01], [-2.67, 2.64, 7.44], [-14.78, 5.3, 7.44], [-0.96, 1.43, 8.0], [-1.53, 4.09, 8.0], [-0.04, 2.93, 8.81], [-2.45, 0.27, 8.81], [-3.27, 2.19, 9.24], [-4.2, 4.85, 9.24], [-1.72, 0.43, 10.6], [-0.77, 3.09, 10.6], [-14.95, 4.99, 10.97], [-2.49, 2.33, 10.97], [-3.47, 3.79, 11.73], [-4.01, 1.13, 11.73], [-2.49, 5.26, 12.49], [-0.0, 2.6, 12.49], [-0.76, 4.5, 12.83], [-1.74, 1.84, 12.83], [-4.23, 2.76, 14.25], [-3.25, 0.1, 14.25], [-2.49, 2.0, 14.59], [-0.0, 4.66, 14.59], [-0.98, 0.81, 15.36], [-1.51, 3.47, 15.36], [-0.0, 2.28, 16.12], [-2.49, 4.94, 16.12], [-3.25, 1.52, 16.46], [-4.23, 4.18, 16.46], [-1.74, 5.1, 17.89], [-0.76, 2.44, 17.89], [-0.0, 4.33, 18.22], [-2.49, 1.67, 18.22], [-3.48, 3.13, 19.05], [-4.03, 0.47, 19.04], [-2.5, 4.62, 19.73], [-0.01, 1.94, 19.69], [-0.78, 3.86, 20.06], [-1.74, 1.18, 20.06], [-4.25, 2.08, 21.65], [-3.21, 4.8, 21.59], [-2.51, 1.32, 21.8], [-14.92, 4.04, 21.74], [-0.95, 0.16, 22.58], [-1.54, 2.75, 22.53], [-14.93, 1.69, 23.3], [-2.29, 4.23, 23.45], [-2.89, 0.64, 24.21], [-4.12, 3.55, 23.83], [-14.22, 3.52, 7.01], [-13.19, 0.87, 7.01], [-12.64, 2.64, 7.44], [-9.79, 5.3, 7.44], [-10.93, 1.43, 8.0], [-11.5, 4.09, 8.0], [-10.01, 2.93, 8.81], [-12.42, 0.27, 8.81], [-13.24, 2.19, 9.24], [-14.17, 4.85, 9.24], [-11.7, 0.43, 10.6], [-10.74, 3.09, 10.6], [-9.97, 4.99, 10.97], [-12.47, 2.33, 10.97], [-13.44, 3.79, 11.73], [-13.98, 1.13, 11.73], [-12.46, 5.26, 12.49], [-9.97, 2.6, 12.49], [-10.73, 4.5, 12.83], [-11.71, 1.84, 12.83], [-14.2, 2.76, 14.25], [-13.22, 0.1, 14.25], [-12.46, 2.0, 14.59], [-9.97, 4.66, 14.59], [-10.95, 0.81, 15.36], [-11.48, 3.47, 15.36], [-9.97, 2.28, 16.12], [-12.46, 4.94, 16.12], [-13.22, 1.52, 16.46], [-14.2, 4.18, 16.46], [-11.71, 5.1, 17.89], [-10.73, 2.44, 17.89], [-9.97, 4.33, 18.22], [-12.46, 1.67, 18.22], [-13.44, 3.14, 18.98], [-13.98, 0.48, 18.98], [-12.45, 4.6, 19.69], [-9.96, 1.96, 19.73], [-10.72, 3.84, 20.07], [-11.68, 1.2, 20.06], [-14.22, 2.11, 21.43], [-13.2, 4.77, 21.43], [-12.5, 1.37, 21.74], [-9.97, 3.97, 21.81], [-10.93, 0.09, 22.54], [-11.52, 2.82, 22.58], [-10.18, 1.57, 23.46], [-12.5, 4.33, 23.31], [-13.19, 0.92, 23.54], [-14.24, 3.58, 23.54], [-8.69, 0.08, 37.76], [-11.24, 2.77, 37.79], [-13.68, 4.12, 37.42], [-13.67, 1.44, 37.42], [-8.06, 2.75, 36.24], [-11.82, 0.11, 36.2], [-12.71, 2.77, 34.77], [-14.67, 0.11, 34.77], [-9.93, 1.46, 35.01], [-9.95, 4.09, 34.98], [-11.79, 0.11, 33.47], [-8.1, 2.79, 33.46], [-9.01, 0.12, 32.08], [-10.89, 2.78, 32.09], [-13.67, 4.12, 32.08], [-13.69, 1.46, 32.08], [-8.08, 2.79, 30.68], [-11.81, 0.12, 30.66], [-12.63, 2.79, 29.38], [-14.74, 0.13, 29.36], [-9.85, 1.45, 29.17], [-9.87, 4.2, 29.19], [-11.71, 0.2, 27.96], [-8.26, 2.82, 27.84], [-9.01, 0.13, 26.12], [-11.03, 2.98, 26.13], [-13.57, 4.26, 26.86], [-13.75, 1.64, 26.88], [-7.88, 2.74, 25.31], [-12.21, 0.62, 25.31], [-1.21, 0.08, 37.76], [-3.76, 2.77, 37.79], [-6.2, 4.12, 37.42], [-6.2, 1.44, 37.42], [-0.58, 2.75, 36.24], [-4.34, 0.11, 36.2], [-5.23, 2.77, 34.77], [-7.2, 0.11, 34.77], [-2.46, 1.46, 35.01], [-2.47, 4.09, 34.98], [-4.31, 0.11, 33.47], [-0.62, 2.79, 33.46], [-1.53, 0.12, 32.08], [-3.41, 2.78, 32.09], [-6.19, 4.12, 32.08], [-6.21, 1.46, 32.08], [-0.6, 2.79, 30.68], [-4.33, 0.12, 30.66], [-5.28, 2.81, 29.2], [-7.12, 0.15, 29.2], [-2.52, 1.53, 29.17], [-2.55, 4.11, 29.17], [-4.14, 0.15, 27.84], [-0.71, 2.85, 27.93], [-1.35, 0.29, 26.11], [-3.42, 2.76, 26.1], [-6.28, 4.13, 26.49], [-6.15, 1.48, 26.48], [-0.28, 3.26, 25.33], [-4.56, 0.06, 25.32]], "relaxed_positions_A": [[-9.24, 3.52, 7.01], [-8.21, 0.87, 7.01], [-7.65, 2.64, 7.44], [-4.81, 5.3, 7.44], [-5.94, 1.43, 8.0], [-6.52, 4.09, 8.0], [-5.03, 2.93, 8.81], [-7.43, 0.27, 8.81], [-8.26, 2.19, 9.24], [-9.19, 4.85, 9.24], [-6.71, 0.43, 10.6], [-5.75, 3.09, 10.6], [-4.98, 4.99, 10.97], [-7.48, 2.33, 10.97], [-8.46, 3.79, 11.73], [-8.99, 1.13, 11.73], [-7.48, 5.26, 12.49], [-4.99, 2.6, 12.49], [-5.74, 4.5, 12.83], [-6.72, 1.84, 12.83], [-9.21, 2.76, 14.25], [-8.23, 0.1, 14.25], [-7.48, 2.0, 14.59], [-4.99, 4.66, 14.59], [-5.97, 0.81, 15.36], [-6.5, 3.47, 15.36], [-4.99, 2.28, 16.12], [-7.48, 4.94, 16.12], [-8.23, 1.52, 16.46], [-9.21, 4.18, 16.46], [-6.72, 5.1, 17.89], [-5.74, 2.44, 17.89], [-4.99, 4.33, 18.22], [-7.48, 1.67, 18.22], [-8.44, 3.14, 18.98], [-8.98, 0.47, 19.0], [-7.46, 4.59, 19.79], [-5.0, 1.97, 19.8], [-5.75, 3.84, 20.18], [-6.73, 1.17, 20.13], [-9.22, 2.12, 21.51], [-8.26, 4.73, 21.57], [-7.56, 1.32, 21.86], [-4.98, 3.9, 22.04], [-6.06, 0.09, 22.78], [-6.53, 2.74, 22.75], [-5.82, 1.53, 24.14], [-7.56, 4.32, 23.41], [-8.31, 0.88, 23.8], [-9.33, 3.49, 24.02], [-4.25, 3.52, 7.01], [-3.22, 0.87, 7.01], [-2.67, 2.64, 7.44], [-14.78, 5.3, 7.44], [-0.96, 1.43, 8.0], [-1.53, 4.09, 8.0], [-0.04, 2.93, 8.81], [-2.45, 0.27, 8.81], [-3.27, 2.19, 9.24], [-4.2, 4.85, 9.24], [-1.72, 0.43, 10.6], [-0.77, 3.09, 10.6], [-14.95, 4.99, 10.97], [-2.49, 2.33, 10.97], [-3.47, 3.79, 11.73], [-4.01, 1.13, 11.73], [-2.49, 5.26, 12.49], [0.0, 2.6, 12.49], [-0.76, 4.5, 12.83], [-1.74, 1.84, 12.83], [-4.23, 2.76, 14.25], [-3.25, 0.1, 14.25], [-2.49, 2.0, 14.59], [0.0, 4.66, 14.59], [-0.98, 0.81, 15.36], [-1.51, 3.47, 15.36], [0.0, 2.28, 16.12], [-2.49, 4.94, 16.12], [-3.25, 1.52, 16.46], [-4.23, 4.18, 16.46], [-1.74, 5.1, 17.89], [-0.76, 2.44, 17.89], [0.0, 4.33, 18.22], [-2.49, 1.67, 18.22], [-3.48, 3.16, 18.98], [-4.02, 0.49, 19.01], [-2.52, 4.62, 19.75], [0.01, 1.94, 19.71], [-0.8, 3.85, 20.09], [-1.73, 1.19, 20.04], [-4.19, 2.19, 21.5], [-3.29, 4.89, 21.58], [-2.52, 1.44, 21.72], [-14.89, 4.0, 21.78], [-0.95, 0.16, 22.53], [-1.56, 2.77, 22.65], [-14.93, 1.6, 23.38], [-2.41, 4.36, 23.24], [-2.62, 0.41, 24.55], [-4.06, 3.62, 23.86], [-14.22, 3.52, 7.01], [-13.19, 0.87, 7.01], [-12.64, 2.64, 7.44], [-9.79, 5.3, 7.44], [-10.93, 1.43, 8.0], [-11.5, 4.09, 8.0], [-10.01, 2.93, 8.81], [-12.42, 0.27, 8.81], [-13.24, 2.19, 9.24], [-14.17, 4.85, 9.24], [-11.7, 0.43, 10.6], [-10.74, 3.09, 10.6], [-9.97, 4.99, 10.97], [-12.47, 2.33, 10.97], [-13.44, 3.79, 11.73], [-13.98, 1.13, 11.73], [-12.46, 5.26, 12.49], [-9.97, 2.6, 12.49], [-10.73, 4.5, 12.83], [-11.71, 1.84, 12.83], [-14.2, 2.76, 14.25], [-13.22, 0.1, 14.25], [-12.46, 2.0, 14.59], [-9.97, 4.66, 14.59], [-10.95, 0.81, 15.36], [-11.48, 3.47, 15.36], [-9.97, 2.28, 16.12], [-12.46, 4.94, 16.12], [-13.22, 1.52, 16.46], [-14.2, 4.18, 16.46], [-11.71, 5.1, 17.89], [-10.73, 2.44, 17.89], [-9.97, 4.33, 18.22], [-12.46, 1.67, 18.22], [-13.46, 3.14, 18.96], [-13.98, 0.48, 18.96], [-12.44, 4.6, 19.71], [-9.96, 1.94, 19.74], [-10.72, 3.83, 20.05], [-11.71, 1.21, 20.05], [-14.23, 2.1, 21.46], [-13.2, 4.76, 21.42], [-12.48, 1.36, 21.78], [-9.99, 3.9, 21.83], [-10.93, 0.09, 22.46], [-11.48, 2.81, 22.6], [-10.21, 1.45, 23.59], [-12.44, 4.34, 23.36], [-13.15, 0.89, 23.55], [-14.19, 3.6, 23.58], [-8.54, -0.02, 37.93], [-11.09, 2.67, 37.96], [-13.52, 4.02, 37.59], [-13.52, 1.34, 37.59], [-7.9, 2.65, 36.41], [-11.66, 0.01, 36.36], [-12.55, 2.67, 34.94], [-14.52, 0.01, 34.93], [-9.78, 1.36, 35.17], [-9.8, 3.99, 35.14], [-11.63, 0.01, 33.64], [-7.95, 2.69, 33.62], [-8.85, 0.02, 32.25], [-10.74, 2.68, 32.26], [-13.52, 4.02, 32.25], [-13.53, 1.36, 32.25], [-7.93, 2.69, 30.84], [-11.66, 0.02, 30.83], [-12.49, 2.65, 29.52], [-14.59, -0.02, 29.56], [-9.65, 1.46, 29.29], [-9.79, 4.18, 29.29], [-11.52, 0.08, 28.06], [-8.13, 2.79, 27.95], [-8.86, 0.15, 26.21], [-10.9, 2.98, 26.2], [-13.39, 4.32, 26.99], [-13.66, 1.58, 26.88], [-7.85, 2.71, 25.36], [-12.05, 0.62, 25.34], [-1.06, -0.02, 37.93], [-3.61, 2.67, 37.96], [-6.04, 4.02, 37.59], [-6.04, 1.34, 37.59], [-0.43, 2.65, 36.41], [-4.18, 0.01, 36.36], [-5.08, 2.67, 34.94], [-7.04, 0.01, 34.93], [-2.3, 1.36, 35.17], [-2.32, 3.99, 35.14], [-4.15, 0.01, 33.64], [-0.47, 2.69, 33.62], [-1.37, 0.02, 32.25], [-3.26, 2.68, 32.26], [-6.04, 4.02, 32.25], [-6.05, 1.36, 32.25], [-0.45, 2.69, 30.84], [-4.18, 0.02, 30.83], [-5.13, 2.73, 29.35], [-7.0, 0.06, 29.41], [-2.43, 1.46, 29.27], [-2.48, 4.0, 29.3], [-4.0, 0.06, 27.94], [-0.57, 2.63, 28.12], [-1.24, 0.04, 26.44], [-3.27, 2.54, 25.97], [-6.21, 4.03, 26.59], [-6.04, 1.37, 26.67], [0.09, 3.08, 25.42], [-4.45, -0.15, 25.43]], "largest_force_eV_per_A": 0.144}, "notes_on_the_results": {"warnings": ["The crystals have begun to react or mix, and the values include that. These atoms have lost at least half of their shortest bonds to their own crystal, and are bonded to the other: 1 Ga of Ga₂O₃ (from O to Ru) and 1 O of Ga₂O₃ (from Ga to Ru)."]}, "run_times": ["structure search with the learned potential PET-MAD and D3 (210 atoms): 778 s on 16 vCPUs (AMD EPYC).", "r²SCAN+rVV10 potentials and edges of a bulk crystal in our DFT code (10 atoms): 5 s on 16 vCPUs (AMD EPYC).", "HSE06 band edges of a bulk crystal in our DFT code (10 atoms): 7 s on 16 vCPUs (AMD EPYC).", "r²SCAN+rVV10 relaxation of a slab in our DFT code, 8 runs (60 to 210 atoms): 124 to 3,066 s each on 16 vCPUs (AMD EPYC).", "r²SCAN+rVV10 single point of a slab in our DFT code, 3 runs (210 atoms): 198 to 247 s each on 60 vCPUs (AMD EPYC).", "r²SCAN+rVV10 single point of a slab in our DFT code, 4 runs (60 to 150 atoms): 67 to 125 s each on 16 vCPUs (AMD EPYC)."]}